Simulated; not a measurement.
{"series": "Local modes of Si_Al–Si_Al(-2) across hosts", "what_changes": "the host", "about": "These values are gathered from the members' own records, and the series may have further members that aren't given here. A pair of members is compared in the methods that have both. The methods disagree on it if two put it in opposite orders, each by more than any stated margin, and it's otherwise too close to tell if one is within that margin. Signs are counted likewise. A percentage is null where the mean size is within the margin. Agreement between methods doesn't show that they're right.", "quantities": [{"quantity": "the harmonic wavenumber of the highest local vibrational mode of the defect's light atoms and their neighbours, in cm⁻¹", "methods_and_checks": ["Plane-wave PAW DFT in VASP, by finite displacements, in cells of 64 to 224 sites. Each method relaxes the defect itself, on one fixed lattice. A mode counts as local only outside the host's phonon bands, so a defect with none may still vibrate faster than one whose mode lies in a gap between them. Another method's value is for the mode that is highest in r²SCAN, though it may not be that method's own highest. It's r²SCAN's value times their ratio, which may be from a smaller cell or fewer k-points. A small v is a vacancy. For modes of heavier atoms, r²SCAN passed a check against 45 measured lines in semiconductors, with none in an oxide. It found no mode for one. Its harmonic values of the rest were 2.0% off on average and 9% at worst, and its changes between defects in one host were 8% off, with the right sign in 269 of the 270 that were over 3%. HSE06 was about 2% off, and PBEsol and RPBE 3 to 4% too low."], "members": [{"member": "α-Al₂O₃", "note": "In r²SCAN it lies 11% above the host's phonon bands. The light atom with the largest share is Si (36%), which is nearest to O at 1.64 Å and O at 1.64 Å.", "r²SCAN": 977.0, "HSE06": 984.0, "PBEsol": 953.0, "RPBE": 961.0}, {"member": "θ-Al₂O₃", "note": "In r²SCAN it lies 5% above the host's phonon bands, but so near them that the longest longitudinal optical waves, which the cell lacks, may reach it. The light atom with the largest share is Si (16%), which is nearest to O at 1.63 Å and O at 1.68 Å.", "r²SCAN": 1005.0, "HSE06": 1009.0, "PBEsol": 976.0, "RPBE": 983.0}], "agreement": {"margin": 10.0, "all methods": {"on_each_member's_sign": {"agree": 2, "disagree": 0}, "on_each_pair's_order": {"agree": 1, "disagree": 0}}, "HSE06 against r²SCAN": {"on_each_member's_sign": {"agree": 2, "disagree": 0}, "on_each_pair's_order": {"agree": 1, "disagree": 0}, "mean_difference": 5.5, "mean_absolute_difference_as_percent_of_the_mean_size": 0.6, "mean_absolute_difference_in_changes_between_members_as_percent_of_their_mean_size": 10.7}, "PBEsol against r²SCAN": {"on_each_member's_sign": {"agree": 2, "disagree": 0}, "on_each_pair's_order": {"agree": 1, "disagree": 0}, "mean_difference": -26.5, "mean_absolute_difference_as_percent_of_the_mean_size": 2.7, "mean_absolute_difference_in_changes_between_members_as_percent_of_their_mean_size": 17.9}, "RPBE against r²SCAN": {"on_each_member's_sign": {"agree": 2, "disagree": 0}, "on_each_pair's_order": {"agree": 1, "disagree": 0}, "mean_difference": -19.0, "mean_absolute_difference_as_percent_of_the_mean_size": 1.9, "mean_absolute_difference_in_changes_between_members_as_percent_of_their_mean_size": 21.4}}}]}